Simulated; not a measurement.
{"reaction": "Ir(acac)(CO)2 + CH3CH(CH3)OH → Ir(CH3CH(CH3)O)(CO)2 + Hacac", "what": "Protolysis in the gas: the CH3CH(CH3)O of CH3CH(CH3)OH takes the place of acac on Ir, and that leaves with its H.", "abbreviations": {"Hacac": "acetylacetone (enol), C5H8O2", "acac": "acetylacetonate, C5H7O2", "CH3CH(CH3)O": "isopropoxide"}, "about": "One reaction of two uncharged molecules in the gas. The first is a precursor for atomic layer or chemical vapour deposition, a fragment of one or the product of its earlier exchanges, and the other a co-reactant, etchant, by-product or radical that it may meet. Such reactions run where doses overlap, and are only analogues of those on a surface. The reaction was listed by rule, so the same pair may react faster in another way, and its molecules may never have been made. Each is taken as a monomer, though some, such as BH3 and many of Al's, dimerise. Formulas show which atoms are joined, and no multiple bonds.", "method": {"program": "PySCF 2.15.1, in Gaussian basis sets with density fitting. Elements beyond Kr have scalar-relativistic core potentials, and lighter ones no relativity.", "search": "The learned potential OrbMol-v2 searched each molecule's shapes, conformers and spins. It sought the path from random guesses with the bonds half made, and by drawing the free molecules together, and followed each saddle down on both sides. Isomers of one complex are taken to interconvert freely.", "structures": "The lowest few forms of each molecule and the lowest path's saddles were relaxed in ωB97X-D3(BJ), in def2-TZVP with def2-SVP on C and H. So were that path's intermediates, and the reactants' complex and the deepest one where the potential binds them by over 34 kJ/mol, in one whole spin. That functional also gave the harmonic vibrations (by finite differences), the dipoles, the Mayer bond orders and the Hirshfeld charges, whose free atoms are spherical, spin-restricted Hartree–Fock ones.", "energies": "Single points on those structures in def2-TZVPD, with no counterpoise correction. ωB97M-V is the main method, and each molecule has the spin that is lowest in it. Open shells are unrestricted, and so is a singlet saddle, pair's complex or molecule with a partly filled d shell, where ωB97X-D3(BJ) finds that lower. Those states were tested for stability only in that functional, from which the others start. The d⁰ molecules of Cr, Ru and Os were tested too, unless a doubt says otherwise, but are taken as open shells only where all four functionals prefer that by 8 kJ/mol or more, since exact exchange favours it. Other singlet molecules are restricted and untested. r²SCAN has no exact exchange, and usually puts barriers too low. Spin–orbit coupling is left out, but for the levels of free O, OH and halogen atoms, which are from separate first-order PBE0 runs in our DFT code.", "thermal_terms": "Ideal gases at 1 bar, of rigid rotors with unscaled harmonic vibrations, each in one conformer. The entropy of modes under about 100 cm⁻¹ is damped by Grimme's formula. All the methods share these terms.", "rates": "Transition-state theory from the free reactants over each saddle, with Eckart's tunnelling. That is in series with their meeting, as hard spheres 5 Å across, and with the products' parting, by detailed balance with such a meeting (or for a single product, with its falling apart at kT/h). They're forward rates, in the limit of high pressure, with any complex in a steady state. An error of 10 kJ/mol changes one eightfold at 300 °C. The shared entropies' error can be tenfold too, and isn't in the spread."}, "known_errors": ["Against measurements on small molecules, ωB97M-V missed three of our five marks. Its reaction enthalpies are off by 7 kJ/mol on average (8%) in 27 cases with no transition metal, which passed, and by 20 (24%) in 14 with one, which missed. Its 16 rates of abstraction are off threefold on average, which passed. Its 12 other rates are off twentyfold, and their changes between like cases by 106%, which missed. The worst are its only two of transition metals: Ti(NMe2)4 with NH3 is ten million times too slow, for no known reason, and Fe(CO)4 with H2, which changes spin, 20,000 times too fast. Its 20 activation energies are off by 7 kJ/mol (42%), which missed. In that order CCSD(T), which lacks that Ti case, is off by 6%, 16%, elevenfold, eightfold and 21%. Four more cases have no calculated rate. Nearly all the rates are of silanes and germanes, and none is of Mo, W, Ru, Rh or Ir, nor of an exchange between centres, a silylation, an addition to an oxo or a transfer of O.", "In 47 random cases with a rate, most of them small, a separate search from other random starts gave one over ten times higher in 1 (2%), by 300,000 times, and over ten times lower in 2.", "DFT refines only the potential's lowest saddle for a stage, unless that fails. "], "molecules": {"Ir(acac)(CO)2": {"spin": "singlet", "reacting_bonds": ["Ir–O 2.04 Å, order 0.47; summed over that group's 2 donor atoms, 0.94"], "charges_e": ["Ir +0.09"], "dipole_D": 4.24, "symmetry_number": 2}, "CH3CH(CH3)OH": {"spin": "singlet", "reacting_bonds": ["H–O 0.96 Å, order 0.98"], "dipole_D": 1.7, "symmetry_number": 1}, "Ir(CH3CH(CH3)O)(CO)2": {"spin": "singlet", "reacting_bonds": ["Ir–O 1.88 Å, order 0.92"], "charges_e": ["Ir +0.15"], "dipole_D": 1.84, "symmetry_number": 1}, "Hacac": {"spin": "singlet", "reacting_bonds": ["H–O 1.01 Å, order 0.86"], "dipole_D": 3.23, "symmetry_number": 1}}, "reaction_enthalpy_at_298_K_kJ_mol": {"ωB97M-V": 142.7, "PW6B95-D3(BJ)": 135.8, "PBE0-D3(BJ)": 130.8, "r²SCAN-D4": 126.2, "range": "16.5 kJ/mol, 12% of their mean size", "signs": "agree"}, "of_which_zero_point_kJ_mol": -1.9, "reaction_entropy_at_298_K_J_mol_K": 32.3, "ωB97M-V_reaction_free_energy_at_1_bar_kJ_mol": {"100 °C": 131.0, "200 °C": 128.3, "300 °C": 125.7, "400 °C": 123.3}, "paths": [{"whole_spin": "singlet", "tries": 96, "path": "The lowest found. A lower one may exist.", "stages": [{"no_barrier": "On the potential the free products can fall together into the reactants' complex with no barrier. ωB97X-D3(BJ) single points at 20 places on that approach, from +8 to -136 kJ/mol over those molecules in their lowest spins, show none over 4 kJ/mol, though one between two of them wouldn't show, and that functional and basis tend to bind more than ωB97M-V does."}], "lowest_complexes_found": [{"what": "the reactants' complex", "enthalpy_over_the_free_reactants_at_298_K_kJ_mol": {"ωB97M-V": -25.2, "PW6B95-D3(BJ)": -23.4, "PBE0-D3(BJ)": -24.0, "r²SCAN-D4": -23.8, "range": "1.8 kJ/mol, 7% of their mean size", "signs": "agree"}, "entropy_at_298_K_J_mol_K": -162.7, "parting": ["Ir–O 2.04 Å, order 0.48; summed over that group's 2 donor atoms, 0.93", "H–O 0.97 Å, order 0.96"], "forming": ["Ir–O 4.09 Å, order 0.00", "H–O 2.11 Å, order 0.00"], "charge_on_the_first_reactants_atoms_e": 0.06}]}], "rates": {"no_saddle": "The methods enter only by the reaction's free energy, so their agreement says nothing of the rate's error.", "°C": [100, 200, 300, 400], "log10_rate_constant_cm3_per_molecule_and_s": {"ωB97M-V": [-27.9, -23.7, -21.0, -19.0], "PW6B95-D3(BJ)": [-27.0, -22.9, -20.3, -18.5], "PBE0-D3(BJ)": [-26.3, -22.4, -19.9, -18.1], "r²SCAN-D4": [-25.6, -21.9, -19.5, -17.7], "range": [2.3, 1.8, 1.5, 1.3]}, "ωB97M-V_log10_chance_per_collision": [-18.4, -14.2, -11.5, -9.6], "ωB97M-V_limited_at_300_°C_by": "the products' parting, so this is only a ceiling, and the need to line up can make the real rate far lower"}, "run_times": ["search over shapes, conformers and spins, with the learned potential OrbMol-v2, 4 runs (12 to 19 atoms): 19 to 107 s each on 4 vCPUs (AMD EPYC).", "ωB97X-D3(BJ) relaxations and vibrations, and single points in four functionals, in PySCF (19 atoms): 1,615 s on 16 vCPUs (AMD EPYC).", "ωB97X-D3(BJ) relaxations and vibrations, and single points in four functionals, in PySCF (12 atoms): 201 s on 4 vCPUs (AMD EPYC).", "ωB97X-D3(BJ) relaxations and vibrations, and single points in four functionals, in PySCF, 2 runs (15 to 16 atoms): 399 to 1,936 s each on 8 vCPUs (AMD EPYC, Intel Xeon).", "search for a reaction's path, with the learned potential OrbMol-v2 (31 atoms): 2,618 s on 16 vCPUs (AMD EPYC).", "ωB97X-D3(BJ) single points along a path, in PySCF (31 atoms): 3,184 s on 16 vCPUs (Intel Xeon).", "ωB97X-D3(BJ) relaxation of a complex, its vibrations, and single points in four functionals, in PySCF (31 atoms): 7,064 s on 16 vCPUs (AMD EPYC)."]}